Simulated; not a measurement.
{"series": "Clusters of 3 atoms on Si(100)-(2×1), with one NH₂ and one H on each dimer, and every NH₂ on the same side of the row", "what_changes": "the metal", "about": "These values are gathered from the members' own records, and the series may have further members that aren't given here. A pair of members is compared in the methods that have both. The methods disagree on it if two put it in opposite orders, each by more than any stated margin, and it's otherwise too close to tell if one is within that margin. Signs are counted likewise. A percentage is null where the mean size is within the margin. Agreement between methods doesn't show that they're right.", "quantities": [{"quantity": "energy per atom over the bulk metal, in eV", "methods_and_checks": ["Slab DFT in our DFT code, on the lowest flat and heaped clusters that a search with learned potentials and DFT found. Each semilocal method relaxed those, and any hybrid's or VASP's values are single points. A positive binding is a gain. One that breaks or much stretches a bond of the slab counts as reacted, and is used only where no other was found, or where most clusters react. A cluster is heaped if an atom sits on top of others, or stands over 1.2 Å above one and clearly further from the slab, so an upright one counts. Any other is called flat, and can be tilted, puckered or even three-dimensional. Either may be a saddle. This method missed our own marks against measurements. In r²SCAN+rVV10, dimers' binding on metals had a median error of 47% (0.09 eV; always guessing the measured median gives 34%), too strong in 6 of 14, with the right sign in 10 of 11 changes over 0.1 eV. Lone atoms' binding, nearly all on metals, had a median error of 26% (0.53 eV; always guessing the measured median gives 15%), too strong in 21 of 26, with the right sign in 48 of 62 changes over 0.1 eV. Whether the flat cluster of six is the lower gave the observed wetting in 50 of 59 pairs, and wrongly said 'wets' in 9 and 'does not wet' in 0, while guessing that metals alone are wetted gets 50. No nitride, silica or passivated face was among these. The search can miss a form's lowest cluster, and the slab, its mesh or a sheet's cell can be too small. A search of twice the effort from another seed, on 25 random pairs whose surface mostly stays intact, ended over 0.1 eV lower for 8 of 129 structures and as much higher for 1 (by at most 1.2 eV, or 11% of that one's binding against free atoms). It found 6 forms that the first hadn't, and missed 3. With a denser mesh (and a metal one layer thicker) or a wider sheet, the binding per atom of 12 clusters of four against free atoms moved by at most 0.09 eV (2%). Heaped less flat moved by at most 0.11 eV (10% of its mean size), but for one case whose new search missed the lowest heap, by 2.0 eV."], "members": [{"member": "Co", "note": "The surface reacts, and a lower structure may well have been missed.", "r²SCAN+rVV10": 1.1, "PBEsol": 0.63, "rev-vdW-DF2": 0.91}, {"member": "Cu", "note": "Its heaped form reaches 1.3 Å deeper than the flat one, into the surface or a hollow of it, and so isn't a mound on top. A reacted structure lies 0.3 eV lower in r²SCAN+rVV10. Its own record lists doubts.", "r²SCAN+rVV10": 1.25, "PBEsol": 1.01, "rev-vdW-DF2": 1.1}, {"member": "Ir", "note": "The surface reacts, and a lower structure may well have been missed.", "r²SCAN+rVV10": 1.04, "PBEsol": 0.82, "rev-vdW-DF2": 0.99}, {"member": "Mo", "note": "The surface reacts, and a lower structure may well have been missed.", "r²SCAN+rVV10": 2.02, "PBEsol": 1.73, "rev-vdW-DF2": 1.95}, {"member": "Rh", "note": "The surface reacts, and a lower structure may well have been missed.", "r²SCAN+rVV10": 0.35, "PBEsol": 0.08, "rev-vdW-DF2": 0.35}, {"member": "Ru", "note": "The cluster that the energies use lies wholly beneath the slab's top layer, so they say nothing of how the metal binds to this surface or wets it. The surface reacts, and a lower structure may well have been missed.", "r²SCAN+rVV10": 1.17, "PBEsol": 0.92, "rev-vdW-DF2": 1.2}, {"member": "W", "note": "The cluster that the energies use lies wholly beneath the slab's top layer, so they say nothing of how the metal binds to this surface or wets it. The surface reacts, and a lower structure may well have been missed.", "r²SCAN+rVV10": 2.62, "PBEsol": 2.22, "rev-vdW-DF2": 2.47}], "agreement": {"margin": 0.04, "all methods": {"on_each_member's_sign": {"agree": 7, "disagree": 0}, "on_each_pair's_order": {"agree": 19, "disagree": 2}}, "PBEsol against r²SCAN+rVV10": {"on_each_member's_sign": {"agree": 7, "disagree": 0}, "on_each_pair's_order": {"agree": 20, "disagree": 1}, "mean_difference": -0.306, "mean_absolute_difference_as_percent_of_the_mean_size": 22.4, "mean_absolute_difference_in_changes_between_members_as_percent_of_their_mean_size": 12.4}, "rev-vdW-DF2 against r²SCAN+rVV10": {"on_each_member's_sign": {"agree": 7, "disagree": 0}, "on_each_pair's_order": {"agree": 19, "disagree": 2}, "mean_difference": -0.0829, "mean_absolute_difference_as_percent_of_the_mean_size": 6.7, "mean_absolute_difference_in_changes_between_members_as_percent_of_their_mean_size": 11.9}}}]}